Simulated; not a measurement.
{"formula": "Ag2ZnGeSe4", "space_group": "I-4", "property": "infrared spectrum", "method": {"name": "r²SCAN, from the harmonic vibrations at Γ and the Born charges", "program": "dft", "known_error": "In our tests of r²SCAN on 200 measured infrared and Raman lines of 41 crystals, half of the frequencies were within 1.6% and nine in ten within 7%, soft ones worst, but no intensity was compared with a measurement."}, "notes": ["By symmetry, the optical modes are 3A, seen in Raman spectra alone; and 6B + 6E, seen in both Raman and infrared spectra.", "The lines are at their harmonic, transverse frequencies. Stability away from Γ wasn't calculated. Only some are described one by one, mostly the strongest. Intensities are areas, averaged over directions and for a mole of the formula as it's written. A relative one has the largest as 100. Brackets give the direction of the field that is absorbed. Only the main shares of the kinetic energy are given. A line with no motion named may still stretch bonds.", "The remaining notes are on the crystal's structure and ground state.", "r²SCAN puts Cu's and Ag's filled d levels too high, so such a compound's gap is typically 0.6 to 1.1 eV too narrow, and can close."], "caution": "Some of these results are doubtful; see the notes after them.", "values": {"infrared_active_lines": 12, "strongest_line_cm-1": null}, "structure": {"cell": {"a": 6.007, "c": 11.011}, "sites": [["Ag", "2a", 0, 0, 0], ["Ag", "2c", 0, 0.5, 0.25], ["Zn", "2b", 0, 0, 0.5], ["Ge", "2d", 0, 0.5, 0.75], ["Se", "8g", 0.2171, 0.2576, 0.6261]], "relaxed_in": "r²SCAN", "starting_structure": "a guess, made by putting other elements into another crystal's structure, and relaxing or resizing it with learned potentials"}, "ground_state": {"method": "r²SCAN", "program": "dft", "energy_above_hull_meV_per_atom": 0, "magnetic_order": "none"}, "notes_on_the_results": {"notes": ["The response to a field didn't converge with the k-points. The DFT code puts the error of ε∞ at 0.6. So the spectrum's numbers are only as calculated, and none but the number of lines counts as a value.", "Of the other modes, the infrared spectrum allows those at 50 and 56 cm⁻¹, and forbids those at 151, 166 and 201 cm⁻¹.", "The Born charges, as means over directions and each element's atoms, are 1.22 for Ag, 2.20 for Zn, 2.78 for Ge and −1.85 for Se.", "The highest longitudinal wave lies at 273 cm⁻¹."]}, "run_times": {"this_property": ["r²SCAN DFPT Γ-point phonons, permittivity and Born charges with their ground state (8 atoms, 200 k-points, 800-point k-mesh for the field's response in a reduced basis): 21 min on 16 vCPUs (AMD EPYC).", "r²SCAN DFPT permittivity and Born charges with their ground state (8 atoms, 800 k-points, 2,560-point k-mesh for the field's response in a reduced basis): 9.7 min on 32 vCPUs (AMD EPYC).", "Together these used 11 vCPU-hours."]}}